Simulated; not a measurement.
{"material": "Pnma La₂TiO₅(001) on P6₃/mmc CaIn₂P₂(0001)", "family": "junctions of semiconductors and insulators", "design": {"substrate": "CaIn2P2", "film": "La2TiO5", "fit": 1}, "method": "One abrupt interface between two stoichiometric slabs in vacuum, at 0 K, with the film strained to the substrate. Indices are on the axes of each space group's standard setting. Each crystal was relaxed beforehand in r²SCAN+rVV10 in VASP. The learned potential PET-MAD ranked its faces and endings, and with D3 chose the arrangement, and but for magnetic metals and some other magnets set the film's thinning and inner displacements and each slab's far face, which DFT holds as they are. r²SCAN+rVV10 in our DFT code (PAW, 480 eV, dipole correction) relaxed up to 6 Å on each side of the interface, and the same atoms of each slab alone, for up to three pairs of endings. The values are those of the pair with the highest work of separation less the cost of its two cuts, which is the potential's less what the bare slabs gain in DFT. Band edges are those of the unstrained bulk crystals in HSE06, plus any spin–orbit shift from r²SCAN in VASP, lined up by the atoms' potentials in each slab's middle, and followed to the interface along any field there.", "check_against_measurements": {"summary": "The valence offsets were compared with published measurements on 103 pairs, whatever face was measured, and the conduction offsets on 40, many of them derived from measured gaps. They were 0.91 and 0.93 eV off (root mean square). Half of the valence offsets were within 0.38 eV, but 19 missed by over 1 eV, and the worst by 3.9 eV. Sorted afterwards, those with a face that is said to be made neutral by a partly filled plane, or with a warning of a field, did no better than predicting no change, and those with a gap of over 6 eV were about 1.2 eV off. The work and the dipole are unchecked. About a fifth of the library was added after this comparison: most of its magnets, ordered alloys and semimetals, every crystal of over 24 atoms, and those with Pr, Nd or a noble gas.", "properties": {"valence offset": {"bar": "missed, with a mean error in a change of 0.92 eV, against a bar of 0.35 and 1.76 for predicting no change", "least_change_taken_as_resolved": "0.95 eV"}, "conduction offset": {"bar": "missed, with a mean error in a change of 0.70 eV, against a bar of 0.35 and 1.42 for predicting no change", "least_change_taken_as_resolved": "0.95 eV"}}}, "warnings": ["Only those faces of La₂TiO₅ that have small cells were tried, so it may have one of lower energy.", "Nothing tests how far the two crystals would react in time, or whether this interface could be grown. Other faces, endings or oxygen contents can give very different values."], "caution": "Some of these results are doubtful; see the notes after them.", "substrate": {"formula": "CaIn2P2", "space_group": "P6_3/mmc", "lattice_lengths_A": [4.036, 4.036, 17.422], "face": "(0001)", "cells_in_the_ending": 1, "outer_planes_before_relaxing": "In, P at 1.2 Å, Ca at 3.0 Å", "on_the_relaxed_bare_face": "each element's outermost atom lies at a depth of 0.0 Å for In, 1.6 Å for P and 3.6 Å for Ca", "hse06_gap_eV": 1.14, "r2scan_rvv10_gap_without_spin_orbit_coupling_eV": 0.86, "spin_orbit_coupling_included": true, "bare_ionisation_energy_eV": 4.52, "bare_electron_affinity_eV": 3.38}, "film": {"formula": "La2TiO5", "space_group": "Pnma", "lattice_lengths_A": [10.996, 3.919, 11.378], "face": "(001)", "cells_in_the_ending": 1, "outer_planes_before_relaxing": "O, La at 0.3 Å, TiO₂ at 1.0 Å, O at 1.5 Å", "on_the_relaxed_bare_face": "each element's outermost atom lies at a depth of 0.0 Å for O, 0.2 Å for La and 1.0 Å for Ti", "note": "The lattice lengths are the unstrained crystal's, and the bare levels the strained film's.", "hse06_gap_eV": 5.09, "r2scan_rvv10_gap_without_spin_orbit_coupling_eV": 3.82, "spin_orbit_coupling_included": true, "bare_ionisation_energy_eV": 5.94, "bare_electron_affinity_eV": 0.84}, "fit": "2 cells of La₂TiO₅(001) on 6 of CaIn₂P₂(0001), with [010] along [11-20], in 84.6 Å² and 218 atoms; the film is strained by +3.0% and −4.7% in the plane and +0.8% along its normal", "values": {"valence_offset_eV": -2.76, "conduction_offset_eV": 1.2, "work_of_separation_J_per_m2": 1.15, "shortest_distance_across_A": 2.07, "interface_dipole_eV": -1.34, "alignment": "straddling (type I), with the lower conduction edge in CaIn₂P₂ and the higher valence edge in CaIn₂P₂"}, "standard_errors": {}, "definitions": {"valence_offset_eV": "The film's valence edge less the substrate's.", "conduction_offset_eV": "The film's conduction edge less the substrate's.", "work_of_separation_J_per_m2": "The energy to part the interface into two relaxed slabs, with the film still strained.", "shortest_distance_across_A": "The shortest distance between an atom of the substrate and one of the film.", "interface_dipole_eV": "How far joining raises the film's levels against the substrate's, from where a common vacuum level puts them."}, "search": ["the learned potential PET-MAD, with D3's dispersion, relaxed 48 placings of 3 pairs of endings, and has a work of separation of 1.27 J/m² for this one", "CaIn₂P₂ ends, before relaxing and in one cell of its face, in In, P at 1.2 Å, Ca at 3.0 Å", "La₂TiO₅ ends, before relaxing and in one cell of its face, in O, La at 0.3 Å, TiO₂ at 1.0 Å, O at 1.5 Å"], "other_endings": ["in the same DFT with La₂TiO₅ ending in O, La at 0.5 Å, O at 0.8 Å, TiO at 2.6 Å (the cut goes through a plane of TiO₂, and leaves it partly filled, with O), which ranks 0.40 J/m² behind: valence offset −4.03 eV, conduction offset −0.08 eV, dipole −3.44 eV and work of separation 0.80 J/m², with a bare ionisation energy of 5.12 eV for La₂TiO₅ and O–In nearest across (its joined cell's furthest atom, of O, moved 1.55 Å; less sure, for next to no gap in the joined cell, states deep in a bare slab's gap, a rearranged joined cell and a rearranged bare slab)", "in the same DFT with La₂TiO₅ ending in La, O at 0.3 Å, TiO₂ at 2.0 Å, O at 2.6 Å, which ranks 0.55 J/m² behind: valence offset −1.88 eV, conduction offset +2.07 eV, dipole −1.86 eV and work of separation 0.45 J/m², with a bare ionisation energy of 4.55 eV for La₂TiO₅ and O–In nearest across (its joined cell's furthest atom, of O, moved 0.66 Å; less sure, for next to no gap in the joined cell and states deep in a bare slab's gap)"], "bonding": "shortest distance across 2.07 Å (O–In, the film's atom first); contacts within 1.17 times their covalent radii and 0.7 Å of both atoms' shortest: O–In 2.4 per nm² at 2.07 Å, Ti–In 2.4 per nm² at 2.99–3.01 Å, La–P 2.4 per nm² at 3.40 Å, La–In 2.4 per nm² at 3.41–3.42 Å", "structure": {"cell_A": [[4.036, 0.0, 0.0], [0.0, 20.97, 0.0], [0.0, 0.0, 60.48]], "symbols": "In P Ca P In In P Ca P In In P Ca P In In P Ca P In In P Ca P In In P Ca P In In P Ca P In In P Ca P In In P Ca P In In P Ca P In In P Ca P In In P Ca P In In P Ca P In In P Ca P In In P Ca P In In P Ca P In In P Ca P In In P Ca P In O La O O Ti O La O O La O Ti O O La O O La O O Ti O La O O La O Ti O O La O O La O O Ti O La O O La O Ti O O La O O La O O Ti O La O O La O Ti O O La O O La O O Ti O La O O La O Ti O O La O O La O O Ti O La O O La O Ti O O La O O La O O Ti O La O O La O Ti O O La O O La O O Ti O La O O La O Ti O O La O", "substrate_atoms": 90, "positions_from_the_learned_potential_A": [[2.02, 1.16, 6.52], [0.0, 2.33, 7.78], [0.0, 0.0, 9.51], [2.02, 1.16, 11.32], [0.0, 2.33, 12.5], [0.0, 2.33, 15.28], [2.02, 1.16, 16.46], [0.0, 0.0, 18.25], [0.0, 2.33, 20.03], [2.02, 1.16, 21.21], [2.02, 1.16, 23.99], [0.0, 2.33, 25.17], [0.13, 20.95, 27.05], [2.37, 1.11, 28.98], [0.41, 2.53, 29.76], [4.04, 4.66, 6.52], [2.02, 5.83, 7.78], [2.02, 3.5, 9.51], [0.0, 4.66, 11.32], [2.02, 5.82, 12.5], [2.02, 5.82, 15.28], [0.0, 4.66, 16.46], [2.02, 3.49, 18.25], [2.02, 5.82, 20.03], [0.0, 4.66, 21.21], [0.0, 4.66, 23.99], [2.02, 5.82, 25.17], [2.18, 3.54, 27.03], [0.24, 4.79, 28.74], [2.25, 5.93, 30.14], [2.02, 8.15, 6.52], [0.0, 9.32, 7.78], [0.0, 6.99, 9.51], [2.02, 8.15, 11.32], [0.0, 9.32, 12.5], [0.0, 9.32, 15.28], [2.02, 8.15, 16.46], [0.0, 6.99, 18.25], [0.0, 9.32, 20.03], [2.02, 8.15, 21.21], [2.02, 8.15, 23.99], [0.0, 9.32, 25.17], [4.02, 7.0, 26.95], [1.96, 8.11, 28.57], [3.99, 8.91, 30.07], [4.04, 11.65, 6.52], [2.02, 12.82, 7.78], [2.02, 10.49, 9.51], [4.04, 11.65, 11.32], [2.02, 12.81, 12.5], [2.02, 12.81, 15.28], [4.04, 11.65, 16.46], [2.02, 10.48, 18.25], [2.02, 12.81, 20.03], [4.04, 11.65, 21.21], [4.04, 11.65, 23.99], [2.02, 12.81, 25.17], [1.89, 10.46, 27.05], [3.69, 11.6, 28.97], [1.61, 13.02, 29.75], [2.02, 15.14, 6.52], [0.0, 16.31, 7.78], [0.0, 13.98, 9.51], [2.02, 15.14, 11.32], [0.0, 16.31, 12.5], [0.0, 16.31, 15.28], [2.02, 15.14, 16.46], [0.0, 13.98, 18.25], [0.0, 16.31, 20.03], [2.02, 15.14, 21.21], [2.02, 15.14, 23.99], [0.0, 16.31, 25.17], [3.87, 14.02, 27.01], [1.78, 15.27, 28.7], [3.79, 16.4, 30.11], [4.04, 18.64, 6.52], [2.02, 19.81, 7.78], [2.02, 17.48, 9.51], [4.04, 18.64, 11.32], [2.02, 19.8, 12.5], [2.02, 19.8, 15.28], [4.04, 18.64, 16.46], [2.02, 17.47, 18.25], [2.02, 19.8, 20.03], [4.04, 18.64, 21.21], [4.04, 18.64, 23.99], [2.02, 19.8, 25.17], [2.03, 17.49, 26.94], [0.05, 18.6, 28.56], [2.06, 19.39, 30.07], [3.08, 7.09, 53.96], [0.92, 8.38, 53.77], [3.16, 9.77, 53.12], [3.14, 13.27, 53.3], [0.92, 13.35, 52.92], [1.02, 14.88, 52.1], [3.03, 5.84, 51.98], [1.0, 7.2, 51.79], [1.03, 12.27, 51.54], [3.07, 10.84, 51.19], [1.06, 9.79, 50.31], [1.14, 8.05, 50.09], [3.01, 7.66, 50.1], [3.04, 15.17, 49.82], [1.03, 13.8, 49.42], [3.04, 12.36, 49.1], [1.02, 7.62, 48.3], [3.04, 6.17, 48.0], [1.02, 4.83, 47.56], [1.02, 12.4, 47.28], [3.03, 12.0, 47.25], [3.04, 10.35, 46.68], [1.02, 8.98, 46.22], [3.04, 7.68, 46.06], [3.04, 12.93, 45.62], [1.02, 14.23, 45.45], [3.04, 5.11, 44.97], [3.04, 6.76, 44.42], [1.02, 7.16, 44.39], [1.02, 10.07, 44.12], [3.04, 11.41, 43.68], [1.02, 12.87, 43.37], [3.04, 7.06, 42.56], [1.02, 8.51, 42.26], [3.04, 9.85, 41.81], [3.04, 12.75, 41.55], [1.02, 13.15, 41.51], [1.02, 14.8, 40.94], [3.04, 5.68, 40.49], [1.02, 6.98, 40.32], [1.02, 12.22, 39.88], [3.04, 10.93, 39.71], [1.02, 9.56, 39.27], [1.02, 7.91, 38.7], [3.04, 7.51, 38.66], [3.04, 15.08, 38.39], [1.02, 13.75, 37.94], [3.04, 12.29, 37.64], [1.01, 7.55, 36.85], [3.02, 6.1, 36.48], [0.99, 4.76, 36.11], [1.09, 12.32, 35.85], [2.94, 11.89, 35.84], [3.03, 10.15, 35.62], [1.0, 8.98, 34.79], [2.97, 7.69, 34.46], [3.14, 12.76, 34.16], [1.12, 14.13, 33.97], [2.97, 5.03, 33.86], [3.12, 6.58, 33.01], [0.87, 6.74, 32.84], [1.21, 10.36, 33.01], [3.22, 11.34, 32.27], [1.34, 12.93, 31.81], [3.08, 17.57, 53.96], [0.92, 18.86, 53.77], [3.16, 20.26, 53.12], [3.14, 2.78, 53.3], [0.92, 2.87, 52.92], [1.02, 4.4, 52.1], [3.03, 16.32, 51.98], [1.0, 17.69, 51.79], [1.03, 1.78, 51.54], [3.07, 0.35, 51.19], [1.06, 20.28, 50.31], [1.14, 18.54, 50.09], [3.01, 18.14, 50.1], [3.04, 4.68, 49.82], [1.03, 3.32, 49.42], [3.04, 1.88, 49.1], [1.02, 18.11, 48.3], [3.04, 16.65, 48.0], [1.02, 15.31, 47.56], [1.02, 1.92, 47.28], [3.03, 1.52, 47.25], [3.04, 20.84, 46.68], [1.02, 19.47, 46.22], [3.04, 18.17, 46.06], [3.04, 2.45, 45.62], [1.02, 3.74, 45.45], [3.04, 15.59, 44.97], [3.04, 17.25, 44.42], [1.02, 17.65, 44.39], [1.02, 20.56, 44.12], [3.04, 0.92, 43.68], [1.02, 2.38, 43.37], [3.04, 17.54, 42.56], [1.02, 19.0, 42.26], [3.04, 20.33, 41.81], [3.04, 2.27, 41.55], [1.02, 2.67, 41.51], [1.02, 4.31, 40.94], [3.04, 16.17, 40.49], [1.02, 17.46, 40.32], [1.02, 1.74, 39.88], [3.04, 0.44, 39.71], [1.02, 20.04, 39.27], [1.02, 18.39, 38.7], [3.04, 17.99, 38.66], [3.04, 4.6, 38.39], [1.02, 3.27, 37.94], [3.04, 1.81, 37.64], [1.03, 18.03, 36.86], [3.05, 16.6, 36.5], [1.06, 15.24, 36.1], [0.95, 1.85, 35.85], [3.13, 1.41, 35.84], [3.04, 20.64, 35.61], [1.03, 19.46, 34.79], [3.06, 18.17, 34.51], [2.94, 2.27, 34.16], [0.94, 3.65, 33.97], [3.14, 15.52, 33.79], [3.29, 17.1, 33.03], [1.05, 17.34, 32.89], [0.82, 20.83, 33.0], [2.84, 0.85, 32.27], [0.71, 2.45, 31.82]], "relaxed_positions_A": [[2.02, 1.16, 6.52], [0.0, 2.33, 7.78], [0.0, 0.0, 9.51], [2.02, 1.16, 11.32], [0.0, 2.33, 12.5], [0.0, 2.33, 15.28], [2.02, 1.16, 16.46], [0.0, 0.0, 18.25], [0.0, 2.33, 20.03], [2.02, 1.16, 21.21], [2.02, 1.16, 23.99], [0.0, 2.33, 25.17], [0.11, 20.98, 26.98], [2.37, 1.1, 28.98], [0.41, 2.51, 29.79], [4.04, 4.66, 6.52], [2.02, 5.83, 7.78], [2.02, 3.5, 9.51], [0.0, 4.66, 11.32], [2.02, 5.82, 12.5], [2.02, 5.82, 15.28], [0.0, 4.66, 16.46], [2.02, 3.49, 18.25], [2.02, 5.82, 20.03], [0.0, 4.66, 21.21], [0.0, 4.66, 23.99], [2.02, 5.82, 25.17], [2.18, 3.54, 27.01], [0.24, 4.75, 28.73], [2.25, 5.85, 30.19], [2.02, 8.15, 6.52], [0.0, 9.32, 7.78], [0.0, 6.99, 9.51], [2.02, 8.15, 11.32], [0.0, 9.32, 12.5], [0.0, 9.32, 15.28], [2.02, 8.15, 16.46], [0.0, 6.99, 18.25], [0.0, 9.32, 20.03], [2.02, 8.15, 21.21], [2.02, 8.15, 23.99], [0.0, 9.32, 25.17], [4.03, 6.96, 26.93], [1.98, 8.14, 28.65], [4.01, 9.02, 29.96], [4.04, 11.65, 6.52], [2.02, 12.82, 7.78], [2.02, 10.49, 9.51], [4.04, 11.65, 11.32], [2.02, 12.81, 12.5], [2.02, 12.81, 15.28], [4.04, 11.65, 16.46], [2.02, 10.48, 18.25], [2.02, 12.81, 20.03], [4.04, 11.65, 21.21], [4.04, 11.65, 23.99], [2.02, 12.81, 25.17], [1.92, 10.49, 26.98], [3.69, 11.59, 28.98], [1.61, 13.0, 29.79], [2.02, 15.14, 6.52], [0.0, 16.31, 7.78], [0.0, 13.98, 9.51], [2.02, 15.14, 11.32], [0.0, 16.31, 12.5], [0.0, 16.31, 15.28], [2.02, 15.14, 16.46], [0.0, 13.98, 18.25], [0.0, 16.31, 20.03], [2.02, 15.14, 21.21], [2.02, 15.14, 23.99], [0.0, 16.31, 25.17], [3.88, 14.03, 27.0], [1.77, 15.24, 28.71], [3.77, 16.33, 30.16], [4.04, 18.64, 6.52], [2.02, 19.81, 7.78], [2.02, 17.48, 9.51], [4.04, 18.64, 11.32], [2.02, 19.8, 12.5], [2.02, 19.8, 15.28], [4.04, 18.64, 16.46], [2.02, 17.47, 18.25], [2.02, 19.8, 20.03], [4.04, 18.64, 21.21], [4.04, 18.64, 23.99], [2.02, 19.8, 25.17], [2.02, 17.45, 26.93], [0.04, 18.63, 28.64], [2.05, 19.5, 29.96], [3.08, 7.07, 53.94], [0.92, 8.36, 53.75], [3.16, 9.76, 53.1], [3.14, 13.25, 53.28], [0.91, 13.34, 52.9], [1.02, 14.87, 52.08], [3.03, 5.82, 51.96], [1.0, 7.19, 51.77], [1.03, 12.25, 51.51], [3.07, 10.82, 51.17], [1.05, 9.78, 50.29], [1.14, 8.04, 50.06], [3.01, 7.64, 50.07], [3.04, 15.15, 49.8], [1.03, 13.78, 49.4], [3.04, 12.35, 49.07], [1.02, 7.61, 48.28], [3.04, 6.15, 47.98], [1.02, 4.81, 47.53], [1.02, 12.39, 47.26], [3.03, 11.99, 47.22], [3.04, 10.34, 46.66], [1.02, 8.97, 46.2], [3.04, 7.67, 46.04], [3.04, 12.92, 45.59], [1.02, 14.21, 45.43], [3.04, 5.09, 44.95], [3.04, 6.75, 44.4], [1.02, 7.15, 44.36], [1.02, 10.06, 44.09], [3.04, 11.39, 43.65], [1.02, 12.85, 43.35], [3.04, 7.04, 42.54], [1.02, 8.5, 42.23], [3.04, 9.83, 41.79], [3.04, 12.73, 41.52], [1.02, 13.13, 41.49], [1.02, 14.78, 40.92], [3.04, 5.67, 40.47], [1.02, 6.96, 40.3], [1.02, 12.21, 39.86], [3.04, 10.91, 39.69], [1.02, 9.54, 39.24], [1.02, 7.89, 38.67], [3.04, 7.49, 38.64], [3.04, 15.07, 38.37], [1.02, 13.74, 37.92], [3.04, 12.28, 37.61], [1.01, 7.58, 36.81], [3.01, 6.12, 36.48], [0.99, 4.77, 36.09], [1.08, 12.33, 35.8], [2.94, 11.92, 35.79], [3.01, 10.22, 35.34], [0.98, 8.94, 34.72], [2.96, 7.68, 34.46], [3.14, 12.82, 34.14], [1.12, 14.18, 33.96], [2.99, 5.06, 33.83], [3.1, 6.6, 32.98], [0.86, 6.83, 32.84], [1.17, 10.2, 32.78], [3.19, 11.33, 32.33], [1.32, 12.92, 31.83], [3.08, 17.55, 53.94], [0.92, 18.85, 53.75], [3.16, 20.24, 53.1], [3.14, 2.77, 53.28], [0.91, 2.85, 52.9], [1.02, 4.38, 52.08], [3.03, 16.31, 51.96], [1.0, 17.67, 51.77], [1.03, 1.76, 51.51], [3.07, 0.34, 51.17], [1.05, 20.26, 50.29], [1.14, 18.52, 50.06], [3.01, 18.13, 50.07], [3.04, 4.66, 49.8], [1.03, 3.3, 49.4], [3.04, 1.86, 49.07], [1.02, 18.09, 48.28], [3.04, 16.63, 47.98], [1.02, 15.29, 47.53], [1.02, 1.9, 47.26], [3.03, 1.5, 47.22], [3.04, 20.82, 46.66], [1.02, 19.45, 46.2], [3.04, 18.15, 46.04], [3.04, 2.43, 45.59], [1.02, 3.73, 45.43], [3.04, 15.58, 44.95], [3.04, 17.23, 44.4], [1.02, 17.63, 44.36], [1.02, 20.54, 44.09], [3.04, 0.9, 43.65], [1.02, 2.37, 43.35], [3.04, 17.52, 42.54], [1.02, 18.98, 42.23], [3.04, 20.32, 41.79], [3.04, 2.25, 41.52], [1.02, 2.65, 41.49], [1.02, 4.3, 40.92], [3.04, 16.15, 40.47], [1.02, 17.45, 40.3], [1.02, 1.72, 39.86], [3.04, 0.43, 39.69], [1.02, 20.02, 39.24], [1.02, 18.38, 38.67], [3.04, 17.98, 38.64], [3.04, 4.58, 38.37], [1.02, 3.25, 37.92], [3.04, 1.79, 37.61], [1.03, 18.07, 36.81], [3.05, 16.6, 36.48], [1.06, 15.25, 36.09], [0.96, 1.85, 35.8], [3.13, 1.44, 35.79], [3.04, 20.72, 35.32], [1.03, 19.43, 34.73], [3.06, 18.18, 34.46], [2.96, 2.34, 34.14], [0.95, 3.7, 33.96], [3.15, 15.54, 33.85], [3.29, 17.08, 33.01], [1.06, 17.29, 32.89], [0.86, 20.67, 32.78], [2.89, 0.84, 32.34], [0.72, 2.42, 31.84]], "largest_force_eV_per_A": 0.046}, "notes_on_the_results": {"warnings": ["Alone, the slab of CaIn₂P₂ has states deep in its gap, as a face that isn't fully reconstructed does. Its bare levels, the dipole and the work may therefore be far from a real surface's, and so may the line-up where the crystals hardly bond.", "The joined cell has next to no gap in r²SCAN, so the offsets depend on how the states there are filled."]}, "run_times": ["structure search with the learned potential PET-MAD and D3 (218 atoms): 793 s on 16 vCPUs (AMD EPYC).", "r²SCAN+rVV10 potentials and edges of a bulk crystal in our DFT code, 2 runs (10 to 32 atoms): 9 to 14 s each on 16 vCPUs (AMD EPYC, Intel Xeon).", "HSE06 band edges of a bulk crystal in our DFT code (10 atoms): 13 s on 16 vCPUs (Intel Xeon).", "HSE06 band edges of a bulk crystal in our DFT code (32 atoms): 17 s on 60 vCPUs (AMD EPYC).", "r²SCAN+rVV10 relaxation of a slab in our DFT code, 7 runs (90 to 218 atoms): 166 to 3,766 s each on 16 vCPUs (Intel Xeon).", "r²SCAN+rVV10 single point of a slab in our DFT code, 3 runs (218 atoms): 302 to 477 s each on 60 vCPUs (AMD EPYC, Intel Xeon).", "r²SCAN+rVV10 single point of a slab in our DFT code, 4 runs (90 to 128 atoms): 158 to 338 s each on 16 vCPUs (Intel Xeon).", "r²SCAN+rVV10 relaxation of a slab in our DFT code (218 atoms): 1,624 s on 60 vCPUs (Intel Xeon).", "r²SCAN+rVV10 relaxation of a slab in our DFT code, with no result as it stopped with an error, 2 runs: 1,447 to 1,538 s each on 16 vCPUs (Intel Xeon)."]}